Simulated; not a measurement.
{"formula": "P2TeS6", "space_group": "R3", "property": "infrared spectrum", "method": {"name": "r²SCAN+rVV10, from the harmonic vibrations at Γ and the Born charges, with the response to a field in r²SCAN", "program": "dft", "known_error": "In our tests of r²SCAN on 200 measured infrared and Raman lines of 41 crystals, half of the frequencies were within 1.6% and nine in ten within 7%, soft ones worst, but no intensity was compared with a measurement."}, "notes": ["By symmetry, the optical modes are 8A + 8E, seen in both Raman and infrared spectra.", "Only a few kinds of bond are examined in naming a mode's motion, so it may also stretch others.", "The lines are at their harmonic, transverse frequencies. Stability away from Γ wasn't calculated. Intensities are areas, averaged over directions and for a mole of the formula as it's written. A relative one has the largest as 100. Brackets give the direction of the field that is absorbed. Only the main shares of the kinetic energy are given.", "The values leave out spin–orbit coupling.", "The remaining notes are on the crystal's structure and ground state.", "The gap in r²SCAN+rVV10 is typically 20 to 30% too narrow, by our tests.", "With spin–orbit coupling a gap in r²SCAN+rVV10 is usually too narrow, so it needn't be nearer the real one than the gap without."], "values": {"infrared_active_lines": 16, "strongest_line_cm-1": 539, "its_intensity_km_per_mol": 1882, "total_intensity_km_per_mol": 6181, "highest_polar_longitudinal_frequency_cm-1": 596, "lines": [{"frequency_cm-1": 81, "symmetry": "E (⊥ c)", "relative_intensity": 21, "raman_active": true, "kinetic_energy": "S 97%", "motion": "turns P₂S₆ groups"}, {"frequency_cm-1": 81, "symmetry": "A (∥ c)", "relative_intensity": 0, "raman_active": true, "kinetic_energy": "S 90%", "motion": "turns P₂S₆ groups"}, {"frequency_cm-1": 119, "symmetry": "E (⊥ c)", "relative_intensity": 63, "raman_active": true, "kinetic_energy": "Te 53%, S 41%"}, {"frequency_cm-1": 127, "symmetry": "A (∥ c)", "relative_intensity": 0, "raman_active": true, "kinetic_energy": "S 99%", "motion": "bends P₂S₆ groups"}, {"frequency_cm-1": 134, "symmetry": "A (∥ c)", "relative_intensity": 2, "raman_active": true, "kinetic_energy": "P 43%, Te 42%, S 15%"}, {"frequency_cm-1": 152, "symmetry": "E (⊥ c)", "relative_intensity": 21, "raman_active": true, "kinetic_energy": "S 85%", "motion": "bends P₂S₆ groups"}, {"frequency_cm-1": 179, "symmetry": "E (⊥ c)", "relative_intensity": 10, "raman_active": true, "kinetic_energy": "S 75%, P 21%", "motion": "bends P₂S₆ groups"}, {"frequency_cm-1": 233, "symmetry": "E (⊥ c)", "relative_intensity": 34, "raman_active": true, "kinetic_energy": "S 87%", "motion": "bends P₂S₆ groups"}, {"frequency_cm-1": 239, "symmetry": "A (∥ c)", "relative_intensity": 0, "raman_active": true, "kinetic_energy": "S 95%", "motion": "bends P₂S₆ groups"}, {"frequency_cm-1": 264, "symmetry": "E (⊥ c)", "relative_intensity": 0, "raman_active": true, "kinetic_energy": "S 87%", "motion": "bends P₂S₆ groups"}, {"frequency_cm-1": 306, "symmetry": "A (∥ c)", "relative_intensity": 5, "raman_active": true, "kinetic_energy": "S 72%, P 16%", "motion": "bends P₂S₆ groups"}, {"frequency_cm-1": 369, "symmetry": "A (∥ c)", "relative_intensity": 0, "raman_active": true, "kinetic_energy": "S 80%, P 20%", "motion": "stretches P–P"}, {"frequency_cm-1": 438, "symmetry": "A (∥ c)", "relative_intensity": 0, "raman_active": true, "kinetic_energy": "S 74%, P 25%", "motion": "stretches P–S symmetrically"}, {"frequency_cm-1": 539, "symmetry": "E (⊥ c)", "relative_intensity": 100, "raman_active": true, "kinetic_energy": "P 61%, S 38%", "motion": "stretches P–S antisymmetrically"}, {"frequency_cm-1": 555, "symmetry": "A (∥ c)", "relative_intensity": 0, "raman_active": true, "kinetic_energy": "P 75%, S 25%", "motion": "stretches P–S symmetrically"}, {"frequency_cm-1": 568, "symmetry": "E (⊥ c)", "relative_intensity": 70, "raman_active": true, "kinetic_energy": "P 60%, S 40%", "motion": "stretches P–S antisymmetrically"}]}, "structure": {"cell": {"a": 6.141, "c": 19.541}, "sites": [["P", "3a", 0, 0, 0], ["P", "3a", 0, 0, 0.1136], ["Te", "3a", 0, 0, 0.3896], ["S", "9b", 0, 0.6828, 0.1427], ["S", "9b", -0.0084, 0.3126, 0.9712]], "relaxed_in": "r²SCAN+rVV10", "starting_structure": "a guess, made by putting other elements into another crystal's structure, and relaxing or resizing it with learned potentials"}, "ground_state": {"method": "r²SCAN+rVV10", "program": "dft", "energy_above_hull_meV_per_atom": 0, "magnetic_order": "none"}, "notes_on_the_results": {"notes": ["The Born charges, as means over directions and each element's atoms, are 2.34 for P, 5.50 for Te and −1.70 for S. A line's dipole needn't follow from the mean Born charges, since their principal values run from 0.14 to 3.53 for P, from 3.02 to 6.75 for Te and from −3.79 to −0.13 for S."]}, "run_times": {"this_property": ["r²SCAN+rVV10 finite-difference Γ-point phonons with their ground state (9 atoms, 81 k-points): 38 s on 16 vCPUs (AMD EPYC).", "r²SCAN DFPT permittivity and Born charges with their ground state (9 atoms, 81 k-points, further k-points of its own for the field's response): 10 s on 16 vCPUs (AMD EPYC).", "Together these used 13 vCPU-minutes."]}}